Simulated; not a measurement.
{"series": "Pairs of Zr on a site of Al with a defect on a site of Al in α-Al2O3, at the charge +2", "what_changes": "the partner", "about": "These values are gathered from the members' own records, and the series may have further members that aren't given here. A pair of members is compared in the methods that have both. The methods disagree on it if two put it in opposite orders, each by more than any stated margin, and it's otherwise too close to tell if one is within that margin. Signs are counted likewise. A percentage is null where the mean size is within the margin. Agreement between methods doesn't show that they're right.", "quantities": [{"quantity": "the relaxation volume with the Fermi level tied to the conduction band's edge, in Å³", "methods_and_checks": ["Plane-wave PAW DFT, from supercells' stresses, with each method on its own lattice. Against measurements, and as a share of their mean size, HSE06 missed the volumes of 12 dopants in Si, Ge, GaAs and diamond by 20% on average, the pressure shifts of 16 levels in Si, Ge, GaAs and InP by 19%, and the traceless dipoles of 6 defects in Si and diamond by 26%, with every clear sign right. Most of those levels' shifts are largely the band's own. No other host was checked, and so no oxide or nitride."], "members": [{"member": "C on a site of Al", "HSE06": 30.1, "DD-r²SCAN": 29.5, "r²SCAN": 29.8}, {"member": "Si on a site of Al", "note": "In the search this pair lay above its separated parts at every Fermi level, so it isn't bound, and would last only while they can't move.", "HSE06": 24.8, "DD-r²SCAN": 24.3, "r²SCAN": 24.6}], "agreement": {"margin": 0.7, "all methods": {"on_each_member's_sign": {"agree": 2, "disagree": 0}, "on_each_pair's_order": {"agree": 1, "disagree": 0}}, "DD-r²SCAN against HSE06": {"on_each_member's_sign": {"agree": 2, "disagree": 0}, "on_each_pair's_order": {"agree": 1, "disagree": 0}, "mean_difference": -0.55, "mean_absolute_difference_as_percent_of_the_mean_size": 2.0, "mean_absolute_difference_in_changes_between_members_as_percent_of_their_mean_size": 1.9}, "r²SCAN against HSE06": {"on_each_member's_sign": {"agree": 2, "disagree": 0}, "on_each_pair's_order": {"agree": 1, "disagree": 0}, "mean_difference": -0.25, "mean_absolute_difference_as_percent_of_the_mean_size": 0.9, "mean_absolute_difference_in_changes_between_members_as_percent_of_their_mean_size": 1.9}}}]}